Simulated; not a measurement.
{"formula": "Ti3Fe3Ge2Si", "space_group": "P-62m", "property": "altermagnetism and spin splitting", "method": {"name": "r²SCAN", "program": "dft", "known_error": "Its classing of a given order agreed with a second analysis for all 137 antiferromagnets in our tests, so it is as sure as the calculated order and structure."}, "notes": ["The remaining notes are on the crystal's structure and ground state.", "r²SCAN can give a metal moments that are too large, or that the real one lacks, and can choose the wrong order."], "caution": "The crystal's structure or ground state is in some doubt; see the notes after the results.", "values": {"is_altermagnet": false, "largest_spin_moment_within_a_sphere_μB": 2.12}, "structure": {"cell": {"a": 6.494, "c": 3.376}, "sites": [["Ti", "3f", 0.4037, 0, 0], ["Fe", "3g", 0.751, 0, 0.5], ["Ge", "2d", "1/3", "2/3", 0.5], ["Si", "1a", 0, 0, 0]], "relaxed_in": "r²SCAN", "starting_structure": "a guess, made by putting other elements into another crystal's structure, and relaxing or resizing it with learned potentials"}, "ground_state": {"method": "r²SCAN", "program": "dft", "energy_above_hull_meV_per_atom": 0, "magnetic_order": "antiferromagnetic"}, "notes_on_the_results": {"notes": ["In the calculated order, spins are opposed in 2/3 of the Fe–Fe pairs at 2.80 Å and in none at 3.38 Å. The real crystal's pattern can be another.", "It isn't an altermagnet, since a translation takes one spin's atoms to the other's, which makes the two spins' bands the same at every k-point. None of the orders that were searched is one.", "The remaining notes are on the crystal's structure and ground state.", "In its magnetic order, a distortion strains the crystal by up to 0.4% and shifts atoms by up to 0.01 Å, which is averaged out in the structure that is given."]}}